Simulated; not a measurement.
{"formula": "AcSF", "space_group": "P4/nmm", "property": "band gap", "method": {"name": "HSE06, without phonons or spin–orbit coupling, but for the values that name the coupling", "program": "dft", "known_error": "In our tests on 150 semiconductors to which it gave 1 to 4 eV, HSE06 missed the measured gap by 0.3 eV on average, and was up to about 1 eV too narrow in ionic ones."}, "notes": ["The change that spin–orbit coupling makes to the gap is from HSE06 made self-consistent with it.", "In our tests on 16 gaps under 4 eV, HSE06 with the coupling was 0.2 eV narrower than measured on average, and it can be 1 eV narrower in an ionic crystal."], "values": {"band_gap_eV": 2.92, "gap_type": "direct", "valence_top_at": "Γ", "conduction_bottom_at": "Γ", "least_direct_gap_eV": 2.92, "band_gap_with_spin_orbit_eV": 2.79, "least_direct_gap_with_spin_orbit_eV": 2.79}, "structure": {"origin_choice": 2, "cell": {"a": 4.218, "c": 7.1}, "sites": [["Ac", "2c", 0.25, 0.25, 0.2299], ["S", "2c", 0.25, 0.25, 0.6566], ["F", "2a", 0.75, 0.25, 0]], "relaxed_in": "r²SCAN", "starting_structure": "a guess, made by putting other elements into another crystal's structure, and relaxing or resizing it with learned potentials"}, "ground_state": {"method": "r²SCAN", "program": "dft", "energy_above_hull_meV_per_atom": 0, "band_gap_eV": 2.4, "band_gap_with_spin_orbit_eV": 2.33, "magnetic_order": "none"}, "run_times": {"this_property": ["HSE06 single point with band energies (6 atoms, 64 k-points, bands at 1 k-point): 10 s on 16 vCPUs (AMD EPYC).", "HSE06 single point (6 atoms, 32 k-points): 8 s on 16 vCPUs (AMD EPYC).", "HSE06+SOC single point (6 atoms, 32 k-points): 1.8 min on 16 vCPUs (AMD EPYC).", "Together these used 33 vCPU-minutes."]}}